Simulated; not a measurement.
{"title": "Ordered monolayers of R–OH (R = 1H,1H,2H,2H-perfluorodecyl) on bare monoclinic ZrO₂(001)", "method": "Plane-wave PAW DFT in VASP 6.6.1, at 0 K with no vibrations. rev-vdW-DF2 relaxed the structures, and r²SCAN+rVV10, optB88-vdW and BEEF-vdW are single points on those. The three vdW-DFs use VASP's recommended PAW datasets at 500 eV, and r²SCAN+rVV10 harder ones at 600 eV. The single points have real-space projectors, a dipole correction and on a metal a finer mesh of k-points than the relaxations. Smearing is Gaussian, of 0.15 eV on a metal and otherwise 0.03, and energies are extrapolated to none. At each density, rigid molecules with extended chains were packed from random starts, the learned potential PET-MAD-S with D3 relaxed and varied the best of those, and DFT relaxed the lowest few. The free molecule is the lowest of up to four conformers, with its chain extended. A second search on the potential began from the lowest arrangements of the heads and their protons that it had found with ethyl tails.", "known_errors": "This kind of calculation missed our marks against measured monolayers, each of which was compared at its measured density, or else at the one with the lowest energy per molecule. For 33 layers the change of work function was off by 0.5 to 0.6 eV (69 to 87%, by the functional), mostly too negative, which is about as poor as guessing one value. Only 8 of those were measured from a clean face, and there rev-vdW-DF2 was off by 0.4 eV (56%). The tilts of 22 were off by 23° (109%), mostly too large. The thicknesses of 13 were off by 18%, and the densities of 18 by 19%, both mostly too small. The energies are unchecked. A second, harder search of 55 random layers found a packing over 0.1 eV lower for 3 of them, by up to 0.3 eV (16%). It moved their changes of work function, which depend strongly on the packing, by about 0.14 eV (12%) on average, and by up to 1.6 eV. Finer k-points moved 16 layers' energies by at most 0.02 eV (0.3% on average). The layer is a perfect crystal with at most three molecules in its cell, on a flat face. So small a cell can space the heads unevenly, which overstates a layer's crowding. A real layer has disordered chains, domains and pinholes, and may rebuild the face, as thiolates do on Cu, Ag and Au by binding adatoms. The search started from the stated form of the head, with acidic protons free to move, so another form may be lower. No barrier to forming the layer, or to its falling apart, was calculated. The energies leave out the entropy that a gas loses on binding, and any solvent, so they don't by themselves say which density forms. ", "face": {"name": "bare monoclinic ZrO₂(001)", "made": "The slab was cut from the bulk crystal, with 4 trilayers, of which the lowest is held. Its back is bare and relaxed. It keeps the lattice constants of r²SCAN+rVV10, and was relaxed again in each layer's own cell.", "reference": "In some cells the clean face takes another form, which in rev-vdW-DF2 lowers its energy by 0.14 eV per nm², and changes its work function by +0.34 eV. The energies and changes of work function all count from that form, whose gain per area and vacuum level are from runs in one such cell."}, "molecule": {"formula": "C₁₀H₅F₁₇O", "smiles": "OCCC(F)(F)C(F)(F)C(F)(F)C(F)(F)C(F)(F)C(F)(F)C(F)(F)C(F)(F)F", "R": "1H,1H,2H,2H-perfluorodecyl"}, "equation": "R–OH → RO* + H*", "notation": "* marks what is on the face, and a negative energy is downhill from the clean face and the gas. The H* is on one of the face's anions. A tilt is from the face's normal, and the thickness runs from the clean face's highest atom to each molecule's highest, both other than H, and is averaged over the cell's molecules. The change of work function is that of the vacuum level over the face, against that under the slab. It leaves out band bending.", "layers": [{"molecules_per_nm²": 3.73, "area_per_molecule_Å²": 26.8, "molecules_in_the_cell": 1, "k_points": "3×3", "energy_of_the_equation_per_molecule_eV": {"rev-vdW-DF2": -2.49, "r²SCAN+rVV10": -2.86, "optB88-vdW": -3.07, "BEEF-vdW": -2.2}, "energy_per_area_in_rev-vdW-DF2_eV_per_nm²": -9.3, "change_of_work_function_eV": {"rev-vdW-DF2": 0.36, "r²SCAN+rVV10": 0.39, "optB88-vdW": 0.36, "BEEF-vdW": 0.43}, "tilt_of_each_tail_degrees": [20], "thickness_Å": 13.4, "gauche_bonds_within_the_cell's_tails": 0, "each_molecule's_bonds_to_the_face_Å": ["O–Zr 2.17, O–Zr 2.22"], "packings_relaxed_with_the_potential": 166, "DFT's_other_packings_above_it_eV_per_molecule": [0.05, 0.07]}, {"molecules_per_nm²": 2.48, "area_per_molecule_Å²": 40.2, "molecules_in_the_cell": 2, "k_points": "2×3", "energy_of_the_equation_per_molecule_eV": {"rev-vdW-DF2": -2.68, "r²SCAN+rVV10": -3.02, "optB88-vdW": -3.24, "BEEF-vdW": -2.39}, "energy_per_area_in_rev-vdW-DF2_eV_per_nm²": -6.7, "change_of_work_function_eV": {"rev-vdW-DF2": -0.81, "r²SCAN+rVV10": -0.8, "optB88-vdW": -0.81, "BEEF-vdW": -0.77}, "tilt_of_each_tail_degrees": [57, 47], "thickness_Å": 10.0, "gauche_bonds_within_the_cell's_tails": 0, "each_molecule's_bonds_to_the_face_Å": ["O–Zr 2.11, O–Zr 2.23", "O–Zr 2.21, O–Zr 2.21"], "packings_relaxed_with_the_potential": 397, "DFT's_other_packings_above_it_eV_per_molecule": [0.11, 0.12, 0.27]}, {"molecules_per_nm²": 1.86, "area_per_molecule_Å²": 53.7, "molecules_in_the_cell": 1, "k_points": "3×2", "energy_of_the_equation_per_molecule_eV": {"rev-vdW-DF2": -2.82, "r²SCAN+rVV10": -3.17, "optB88-vdW": -3.39, "BEEF-vdW": -2.64}, "energy_per_area_in_rev-vdW-DF2_eV_per_nm²": -5.3, "change_of_work_function_eV": {"rev-vdW-DF2": -0.75, "r²SCAN+rVV10": -0.71, "optB88-vdW": -0.75, "BEEF-vdW": -0.71}, "tilt_of_each_tail_degrees": [67], "thickness_Å": 7.9, "gauche_bonds_within_the_cell's_tails": 0, "each_molecule's_bonds_to_the_face_Å": ["O–Zr 2.03"], "packings_relaxed_with_the_potential": 236, "DFT's_other_packings_above_it_eV_per_molecule": [0.15, 0.16, 0.16, 0.17]}], "between_the_densities": {"molecules_per_nm²_with_the_lowest_energy_per_molecule": {"rev-vdW-DF2": 1.86, "r²SCAN+rVV10": 1.86, "optB88-vdW": 1.86, "BEEF-vdW": 1.86}, "one_density_is_within_0.05_eV_of_the_lowest_in_every_method": true, "energy_of_each_added_molecule_eV": {"from 1.86 to 2.48 per nm²": {"rev-vdW-DF2": -2.3, "r²SCAN+rVV10": -2.6, "optB88-vdW": -2.8, "BEEF-vdW": -1.6}, "from 2.48 to 3.73 per nm²": {"rev-vdW-DF2": -2.1, "r²SCAN+rVV10": -2.5, "optB88-vdW": -2.7, "BEEF-vdW": -1.8}}, "note": "An added molecule's energy is a small difference between two layers, which magnifies their errors several times."}, "structure_of_one_layer": {"molecules_per_nm²": 3.73, "cell_Å": [[5.128, 0.0, 0.0], [0.0, 5.232, 0.0], [0.0, 0.0, 42.0]], "atoms_Å": ["O 4.07 3.73 1.00 held", "O 1.31 1.07 1.24 held", "Zr 2.83 5.00 1.90 held", "Zr 0.12 2.43 2.08 held", "O 1.55 3.73 2.69 held", "O 3.70 1.30 2.99 held", "O 3.98 3.99 3.59", "O 0.92 1.59 4.02", "Zr 2.53 2.81 4.49", "Zr 4.81 0.20 4.84", "O 1.28 4.19 5.33", "O 3.24 1.28 5.77", "O 3.67 3.84 6.18", "O 0.46 0.95 6.77", "Zr 2.13 4.98 7.13", "Zr 4.42 2.41 7.55", "O 0.91 3.58 7.99", "O 2.84 1.30 8.45", "O 3.26 3.98 8.77", "O 0.01 1.75 9.59", "Zr 1.79 2.77 9.90", "Zr 3.89 0.19 10.11", "O 0.62 4.46 10.69", "O 2.46 1.22 11.03", "O 3.11 -1.43 11.34", "C 3.76 -1.90 12.51", "C 2.77 -2.28 13.63", "C 3.54 -2.96 14.74", "F 4.62 -2.18 15.12", "F 4.06 -4.17 14.28", "C 2.69 -3.27 16.01", "F 1.72 -4.17 15.63", "F 2.09 -2.11 16.40", "C 3.47 -3.87 17.23", "F 4.07 -5.03 16.83", "F 4.44 -2.98 17.59", "C 2.60 -4.17 18.50", "F 2.01 -3.00 18.91", "F 1.62 -5.06 18.16", "C 3.41 -4.76 19.72", "F 3.98 -5.93 19.33", "F 4.39 -3.87 20.06", "C 2.54 -5.04 21.00", "F 1.96 -3.88 21.41", "F 1.56 -5.94 20.68", "C 3.35 -5.62 22.22", "F 4.34 -4.74 22.56", "F 3.92 -6.81 21.85", "C 2.51 -5.89 23.51", "F 3.33 -6.42 24.44", "F 1.99 -4.74 24.00", "F 1.50 -6.76 23.27", "H 4.38 -2.78 12.26", "H 4.44 -1.12 12.89", "H 2.02 -2.98 13.25", "H 2.27 -1.38 14.02", "H 1.27 5.13 11.04"]}, "run_times": ["rev-vdW-DF2 relaxation of a molecule in VASP, with the learned potential PET-MAD-S choosing the steps, 2 runs (33 atoms): 599 to 876 s each on 32 vCPUs (AMD EPYC).", "single points of a molecule in VASP, in rev-vdW-DF2, optB88-vdW, BEEF-vdW (33 atoms): 692 s on 32 vCPUs (AMD EPYC).", "single points of a molecule in VASP, in r²SCAN+rVV10 (33 atoms): 335 s on 32 vCPUs (AMD EPYC).", "search over packings with the learned potential PET-MAD-S and D3, 13 runs (33 to 81 atoms): 126 to 744 s each on 16 vCPUs (AMD EPYC, Intel Xeon).", "rev-vdW-DF2 relaxation in VASP, with the learned potential PET-MAD-S choosing the steps, 14 runs (57 to 138 atoms): 266 to 5,010 s each on 32 vCPUs (AMD EPYC, Intel Xeon).", "rev-vdW-DF2 relaxation in VASP, with the learned potential PET-MAD-S choosing the steps, 5 runs (24 to 48 atoms): 339 to 892 s each on 16 vCPUs (AMD EPYC).", "single points in VASP, in rev-vdW-DF2, optB88-vdW, BEEF-vdW, 4 runs (57 to 138 atoms): 337 to 1,557 s each on 32 vCPUs (AMD EPYC, Intel Xeon).", "single points in VASP, in r²SCAN+rVV10, 6 runs (24 to 138 atoms): 274 to 2,416 s each on 32 vCPUs (AMD EPYC, Intel Xeon).", "single points in VASP, in rev-vdW-DF2, with spin, 3 runs (57 to 138 atoms): 255 to 1,985 s each on 32 vCPUs (AMD EPYC).", "single points in VASP, in rev-vdW-DF2, optB88-vdW, BEEF-vdW, 2 runs (24 to 48 atoms): 311 to 790 s each on 16 vCPUs (AMD EPYC).", "search over packings with the learned potential PET-MAD-S and D3, 6 runs (90 to 138 atoms): 559 to 1,535 s each on 32 vCPUs (AMD EPYC, Intel Xeon)."]}